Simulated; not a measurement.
{"formula": "Li6CdF12", "space_group": "R-3", "property": "magnetic ground state among collinear orders", "method": {"name": "r²SCAN", "program": "dft", "known_error": "On oxides and halides that come out as metals without a U in our tests, it told rightly whether a magnet has a net moment or is an antiferromagnet in 25 of 44, and gave moments to 32 of 38 that have no magnetic order. Its competing phases and elements may have used any of our builds. Put on one zero, their energies agreed within 0.13 meV per atom in nine of ten, but about one magnetic run in fifty ended in another state."}, "notes": ["The moments are spins alone, and a site's is that within a sphere whose radius is about 0.4 of its atom's shortest bond.", "A label such as F1 counts that element's sites, in the structure's order.", "r²SCAN can give a metal moments that are too large, or that the real one lacks, and can choose the wrong order."], "caution": "Some of these results are doubtful; see the notes after them.", "values": {"magnetic_order": "ferromagnetic", "kind_of_order_is_decided_in_this_method": false, "net_moment_μB_per_formula_unit": 4.0, "magnetisation_T": 0.23, "site_moments_μB": {"Cd": 0.14, "F1": 0.14, "F2": 0.49}, "spin_polarisation_at_fermi_level_percent": -100, "whole_band_gap_of_the_insulating_spin_eV": 7.12, "list_of_orders": [{"order": "parallel spins", "energy_meV_per_magnetic_atom": 0}, {"order": "spins opposed in none of the F2–F2 pairs at 1.99 Å, 2/3 at 2.60 Å and none at 4.08 Å", "energy_meV_per_magnetic_atom": 0.8}, {"order": "spins opposed in none of the F2–F2 pairs at 1.99 Å, 2/3 at 2.60 Å and 1/3 at 4.08 Å", "energy_meV_per_magnetic_atom": 3.4}, {"order": "spins opposed in none of the F2–F2 pairs at 1.99 Å, 1/3 at 2.60 Å and all at 4.08 Å", "energy_meV_per_magnetic_atom": 10.9}, {"order": "spins opposed in all of the F2–F2 pairs at 1.99 Å, none at 2.60 Å and none at 4.08 Å (0.2 μB on F)", "energy_meV_per_magnetic_atom": 253}]}, "structure": {"cell": {"a": 9.315, "c": 8.032}, "sites": [["Li", "18f", 0.0616, 0.4902, 0.3193], ["Cd", "3a", 0, 0, 0], ["F", "18f", 0.0352, 0.229, 0.8967], ["F", "18f", 0.1099, 0.5333, 0.0507]], "relaxed_in": "r²SCAN", "starting_structure": "a guess, made by putting other elements into a known structure and scaling its cell"}, "ground_state": {"method": "r²SCAN", "program": "dft", "energy_above_hull_meV_per_atom": 141}, "notes_on_the_results": {"notes": ["By their coarse meshes of k-points, the list's energies can be several meV off.", "The polarisation is averaged over about 0.1 eV, and is negative since it favours the minority spin.", "The crystal's relaxation moved far from the starting structure.", "The magnetic order is undecided, since the lowest states are too close to rank with confidence. One of them has a net moment of 2.0 μB per formula unit, and the values are for another.", "This is the lowest state found from 23 collinear starts. The list's distances and energies, per magnetic atom, are from rougher runs with fewer k-points, on the structure relaxed from parallel spins. With the two compared states relaxed and with the full k-points, the best other state lies 0.2 meV per magnetic atom higher. The list leaves out further states, from +11.0 up. The atoms that count as magnetic here are half of the F.", "It is a half-metal, with its gap in the majority spin. The crystal's carriers and moments are those of holes in its anions' p bands. A functional without exact exchange spreads such holes too far, and so can a hybrid on the same symmetric structure. A real crystal would probably trap them, on single anions or in bonds between two, and not be a magnetic metal."]}}